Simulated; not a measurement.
{"material": "I4₁/amd Sn(100) on Pnma ThS₂(100)", "family": "metals on semiconductors and insulators", "design": {"substrate": "ThS2", "film": "Sn", "fit": 1}, "method": "One abrupt interface between two stoichiometric slabs in vacuum, at 0 K, with the film strained to the substrate. Indices are on the axes of each space group's standard setting. Each crystal was relaxed beforehand in r²SCAN+rVV10 in VASP. The learned potential PET-MAD ranked its faces and endings, and with D3 chose the arrangement, and but for magnetic metals and some other magnets set the film's thinning and inner displacements and each slab's far face, which DFT holds as they are. r²SCAN+rVV10 in our DFT code (PAW, 480 eV, dipole correction) relaxed up to 6 Å on each side of the interface, and the same atoms of each slab alone, for up to three pairs of endings. The values are those of the pair with the highest work of separation less the cost of its two cuts, which is the potential's less what the bare slabs gain in DFT. Band edges are those of the unstrained bulk crystals in HSE06, plus any spin–orbit shift from r²SCAN in VASP, lined up by the atoms' potentials in each slab's middle, and followed to the interface along any field there.", "check_against_measurements": {"summary": "The barriers were compared with published measurements on 249 pairs, whatever face was measured and with a pair's two barriers related by its measured gap, and were 0.45 eV off for electrons and 0.53 for holes (root mean square), with the largest misses on wide gaps. Their differences between two substrates under one metal beat predicting none, though for electrons only narrowly without the gaps of over 5 eV, but those between two metals on one substrate didn't: they were 0.44 eV off against 0.38, though 70% of those measured at 0.2 eV or more had the right sign. The works were compared with those of 62 pairs, mostly from liquid drops on ceramics or glass and then raised by 28% (the median by which the solid metals' calculated surface energies exceed their liquids' measured surface tensions), and were 0.76 J/m² too high on average, most of all on nitrides, SiC and diamond, and their differences were worse than predicting none (1.04 against 0.54 J/m²). The dipole is unchecked. Where two metals' barriers were calculated to differ by 0.65 eV or more, the measured difference was typically a third of that, so a ranking of metals is the calculation's, and may not hold in real contacts. The 25 electron barriers that were calculated at 0.6 eV or less, with 1.5 eV or more for holes, were 0.5 eV too low on average. About a fifth of the library was added after this comparison: most of its magnets, ordered alloys and semimetals, every crystal of over 24 atoms, and those with Pr, Nd or a noble gas. Eleven electron barriers with those metals, seven of them Cr's, were then 0.77 eV off, or 0.43 without Cr on BN, which was 2.2 eV too low. Three more were stopped unfinished.", "properties": {"electron barrier": {"bar": "missed, with an error in a change of substrate of 0.63 eV, against a bar of 0.40 and 1.31 for predicting no change", "least_change_taken_as_resolved": "0.65 eV"}, "hole barrier": {"bar": "missed, with an error in a change of substrate of 0.80 eV, against a bar of 0.40 and 1.71 for predicting no change", "least_change_taken_as_resolved": "0.8 eV"}}, "failed": {"a barrier's change between two metals on one substrate": "an error of 0.44 eV, against a bar of 0.40 and 0.38 for predicting no change", "work of separation": "an error in a change of 1.04 J/m², against a bar of 0.45 and 0.54 for predicting no change"}}, "known_limit": "Against measurements of liquid metals on crystals with a gap, this method's works of separation did worse than predicting no change. They are those of ideal, clean faces, and can be many times the measured ones, above all on diamond, SiC and nitrides.", "warnings": ["Nothing tests how far the two crystals would react in time, or whether this interface could be grown. Other faces, endings or oxygen contents can give very different values."], "caution": "Some of these results are doubtful; see the notes after them.", "substrate": {"formula": "ThS2", "space_group": "Pnma", "lattice_lengths_A": [7.269, 4.285, 8.624], "face": "(100)", "cells_in_the_ending": 1, "outer_planes_before_relaxing": "S, S at 1.2 Å, Th₂ at 2.0 Å, S at 2.8 Å", "on_the_relaxed_bare_face": "each element's outermost atom lies at a depth of 0.0 Å for S and 1.6 Å for Th", "hse06_gap_eV": 1.65, "r2scan_rvv10_gap_without_spin_orbit_coupling_eV": 1.3, "spin_orbit_coupling_included": true, "bare_ionisation_energy_eV": 6.94, "bare_electron_affinity_eV": 5.29}, "film": {"formula": "Sn", "space_group": "I4_1/amd", "lattice_lengths_A": [5.836, 5.836, 3.185], "face": "(100)", "cells_in_the_ending": 1, "outer_planes_before_relaxing": "Sn₂, Sn₂ at 2.9 Å", "note": "The lattice lengths are the unstrained crystal's, and the bare levels the strained film's.", "bare_work_function_eV": 4.07}, "fit": "4 cells of Sn(100) on 2 of ThS₂(100), with [012] along [010], in 73.9 Å² and 116 atoms; the film is strained by +4.2% and −4.6% in the plane and +0.5% along its normal", "values": {"electron_barrier_eV": -0.21, "hole_barrier_eV": 1.85, "work_of_separation_J_per_m2": 0.44, "shortest_distance_across_A": 2.71, "interface_dipole_eV": -1.01}, "standard_errors": {"electron_barrier_eV": 0.21, "hole_barrier_eV": 0.21, "interface_dipole_eV": 0.21}, "definitions": {"electron_barrier_eV": "The substrate's conduction edge less the Fermi level.", "hole_barrier_eV": "The Fermi level less the substrate's valence edge.", "work_of_separation_J_per_m2": "The energy to part the interface into two relaxed slabs, with the film still strained.", "shortest_distance_across_A": "The shortest distance between an atom of the substrate and one of the film.", "interface_dipole_eV": "How far joining raises the film's levels against the substrate's, from where a common vacuum level puts them.", "standard_errors": "Rough allowances for tied endings, a field in a slab, charge in r²SCAN's bands or a semimetal's gap on the k-mesh. They aren't statistical, and leave out the method's own error."}, "search": ["the learned potential PET-MAD, with D3's dispersion, relaxed 32 placings, and has a work of separation of 0.49 J/m² for this one", "ThS₂ ends, before relaxing and in one cell of its face, in S, S at 1.2 Å, Th₂ at 2.0 Å, S at 2.8 Å", "Sn ends, before relaxing and in one cell of its face, in Sn₂, Sn₂ at 2.9 Å"], "other_endings": [], "bonding": "shortest distance across 2.71 Å (Sn–S, the film's atom first); contacts within 1.17 times their covalent radii and 0.7 Å of both atoms' shortest: Sn–S 2.7 per nm² at 2.71–2.72 Å", "structure": {"cell_A": [[8.571, 0.0, 0.0], [0.0, 8.624, 0.0], [0.0, 0.0, 50.4]], "symbols": "S S Th Th S S S S Th Th S S S S Th Th S S S S Th Th S S S S Th Th S S S S Th Th S S S S Th Th S S S S Th Th S S S S Th Th S S S S Th Th S S S S Th Th S S S S Th Th S S S S Th Th S S S S Th Th S S Sn Sn Sn Sn Sn Sn Sn Sn Sn Sn Sn Sn Sn Sn Sn Sn Sn Sn Sn Sn Sn Sn Sn Sn Sn Sn Sn Sn Sn Sn Sn Sn", "substrate_atoms": 84, "positions_from_the_learned_potential_A": [[1.07, 6.88, 7.04], [3.21, 4.22, 7.57], [1.07, 3.41, 8.98], [3.21, 7.22, 8.64], [1.07, 0.68, 9.23], [1.07, 5.78, 10.42], [3.21, 2.84, 10.92], [3.21, 8.03, 11.48], [1.07, 1.03, 12.3], [3.21, 5.38, 12.47], [1.07, 3.71, 13.16], [1.07, 7.2, 13.97], [3.21, 1.43, 14.39], [3.21, 4.92, 15.2], [1.07, 3.29, 15.99], [3.21, 7.6, 16.0], [1.07, 0.6, 16.8], [1.07, 5.74, 17.61], [3.21, 2.88, 18.02], [3.21, 8.02, 18.83], [1.07, 1.02, 19.63], [3.21, 5.33, 19.64], [1.07, 3.71, 20.43], [1.07, 7.2, 21.24], [3.21, 1.43, 21.66], [3.21, 4.92, 22.47], [1.07, 3.29, 23.26], [3.21, 7.6, 23.27], [1.07, 0.6, 24.07], [1.07, 5.74, 24.88], [3.21, 2.88, 25.29], [3.21, 8.02, 26.1], [1.07, 1.06, 26.77], [3.22, 5.34, 26.92], [1.07, 3.72, 27.74], [1.06, 7.18, 28.39], [3.21, 1.49, 28.89], [3.22, 4.97, 29.95], [1.07, 2.97, 30.47], [3.2, 7.7, 30.26], [1.08, 0.11, 31.62], [3.22, 2.89, 32.24], [5.36, 6.88, 7.04], [7.5, 4.22, 7.57], [5.35, 3.41, 8.98], [7.5, 7.22, 8.64], [5.36, 0.68, 9.23], [5.35, 5.78, 10.42], [7.5, 2.84, 10.92], [7.5, 8.03, 11.48], [5.36, 1.03, 12.3], [7.5, 5.38, 12.47], [5.36, 3.71, 13.16], [5.36, 7.2, 13.97], [7.5, 1.43, 14.39], [7.5, 4.92, 15.2], [5.36, 3.29, 15.99], [7.5, 7.6, 16.0], [5.36, 0.6, 16.8], [5.36, 5.74, 17.61], [7.5, 2.88, 18.02], [7.5, 8.02, 18.83], [5.36, 1.02, 19.63], [7.5, 5.33, 19.64], [5.36, 3.71, 20.43], [5.36, 7.2, 21.24], [7.5, 1.43, 21.66], [7.5, 4.92, 22.47], [5.36, 3.29, 23.26], [7.5, 7.6, 23.27], [5.36, 0.6, 24.07], [5.36, 5.74, 24.88], [7.5, 2.88, 25.29], [7.5, 8.02, 26.1], [5.36, 1.06, 26.77], [7.5, 5.35, 26.93], [5.36, 3.72, 27.74], [5.36, 7.18, 28.39], [7.5, 1.48, 28.9], [7.5, 4.98, 29.98], [5.35, 2.96, 30.47], [7.49, 7.71, 30.29], [5.33, 0.1, 31.63], [7.5, 2.83, 32.23], [2.04, 5.53, 43.36], [1.98, 1.16, 43.35], [1.04, 0.22, 40.56], [2.98, 6.48, 40.56], [2.05, 5.55, 37.51], [1.91, 1.11, 37.68], [0.96, 0.12, 34.76], [3.11, 6.55, 34.59], [8.47, 3.38, 43.36], [8.41, 7.63, 43.35], [7.47, 6.68, 40.56], [0.83, 4.32, 40.56], [8.47, 3.37, 37.66], [8.34, 7.57, 37.44], [7.41, 6.57, 34.56], [0.96, 4.41, 34.88], [6.33, 1.22, 43.36], [6.26, 5.48, 43.35], [5.33, 4.53, 40.56], [7.26, 2.16, 40.56], [6.3, 1.2, 37.7], [6.25, 5.46, 37.56], [5.27, 4.43, 34.89], [7.37, 2.22, 34.77], [4.19, 7.69, 43.36], [4.12, 3.32, 43.35], [3.18, 2.37, 40.56], [5.12, 0.01, 40.56], [4.14, 7.67, 37.5], [4.09, 3.28, 37.65], [3.1, 2.22, 34.76], [5.24, 0.1, 34.79]], "relaxed_positions_A": [[1.07, 6.88, 7.04], [3.21, 4.22, 7.57], [1.07, 3.41, 8.98], [3.21, 7.22, 8.64], [1.07, 0.68, 9.23], [1.07, 5.78, 10.42], [3.21, 2.84, 10.92], [3.21, 8.03, 11.48], [1.07, 1.03, 12.3], [3.21, 5.38, 12.47], [1.07, 3.71, 13.16], [1.07, 7.2, 13.97], [3.21, 1.43, 14.39], [3.21, 4.92, 15.2], [1.07, 3.29, 15.99], [3.21, 7.6, 16.0], [1.07, 0.6, 16.8], [1.07, 5.74, 17.61], [3.21, 2.88, 18.02], [3.21, 8.02, 18.83], [1.07, 1.02, 19.63], [3.21, 5.33, 19.64], [1.07, 3.71, 20.43], [1.07, 7.2, 21.24], [3.21, 1.43, 21.66], [3.21, 4.92, 22.47], [1.07, 3.29, 23.26], [3.21, 7.6, 23.27], [1.07, 0.6, 24.07], [1.07, 5.74, 24.88], [3.21, 2.88, 25.29], [3.21, 8.02, 26.1], [1.07, 1.05, 26.81], [3.22, 5.33, 26.93], [1.07, 3.71, 27.77], [1.07, 7.18, 28.41], [3.22, 1.45, 28.91], [3.22, 4.97, 29.94], [1.08, 2.95, 30.54], [3.22, 7.67, 30.3], [1.09, 0.14, 31.61], [3.23, 2.87, 32.24], [5.36, 6.88, 7.04], [7.5, 4.22, 7.57], [5.35, 3.41, 8.98], [7.5, 7.22, 8.64], [5.36, 0.68, 9.23], [5.35, 5.78, 10.42], [7.5, 2.84, 10.92], [7.5, 8.03, 11.48], [5.36, 1.03, 12.3], [7.5, 5.38, 12.47], [5.36, 3.71, 13.16], [5.36, 7.2, 13.97], [7.5, 1.43, 14.39], [7.5, 4.92, 15.2], [5.36, 3.29, 15.99], [7.5, 7.6, 16.0], [5.36, 0.6, 16.8], [5.36, 5.74, 17.61], [7.5, 2.88, 18.02], [7.5, 8.02, 18.83], [5.36, 1.02, 19.63], [7.5, 5.33, 19.64], [5.36, 3.71, 20.43], [5.36, 7.2, 21.24], [7.5, 1.43, 21.66], [7.5, 4.92, 22.47], [5.36, 3.29, 23.26], [7.5, 7.6, 23.27], [5.36, 0.6, 24.07], [5.36, 5.74, 24.88], [7.5, 2.88, 25.29], [7.5, 8.02, 26.1], [5.36, 1.05, 26.81], [7.5, 5.34, 26.94], [5.36, 3.71, 27.77], [5.37, 7.18, 28.41], [7.5, 1.45, 28.92], [7.5, 4.97, 29.95], [5.37, 2.95, 30.54], [7.5, 7.67, 30.33], [5.35, 0.13, 31.61], [7.51, 2.85, 32.24], [2.01, 5.51, 43.41], [1.95, 1.14, 43.4], [1.01, 0.19, 40.61], [2.95, 6.45, 40.61], [2.04, 5.56, 37.59], [1.92, 1.1, 37.74], [0.93, 0.11, 34.91], [3.09, 6.56, 34.71], [8.44, 3.35, 43.41], [8.38, 7.61, 43.4], [7.44, 6.66, 40.61], [0.8, 4.3, 40.61], [8.45, 3.36, 37.74], [8.31, 7.55, 37.55], [7.38, 6.58, 34.67], [0.96, 4.42, 34.97], [6.3, 1.2, 43.41], [6.23, 5.45, 43.4], [5.3, 4.5, 40.61], [7.23, 2.14, 40.61], [6.31, 1.2, 37.75], [6.22, 5.44, 37.65], [5.26, 4.42, 34.98], [7.36, 2.24, 34.89], [4.16, 7.67, 43.41], [4.09, 3.3, 43.4], [3.15, 2.35, 40.61], [5.09, -0.02, 40.61], [4.13, 7.67, 37.6], [4.05, 3.26, 37.74], [3.07, 2.24, 34.87], [5.21, 0.11, 34.92]], "largest_force_eV_per_A": 0.036}, "notes_on_the_results": {"warnings": ["The Fermi level has reached r²SCAN's own conduction band, whose carriers hold it back, so the barriers are less sure. The edges are read just behind the relaxed atoms.", "A negative barrier's size isn't reliable, since the edges were corrected after the charge had settled, and the k-mesh misses the band's extremum. It means that there is little or no barrier, and that the other is about the gap.", "In the joined cell, through much of the slab of Sn, some distances between neighbours have changed by about 0.3 Å beyond any strain, so it may no longer have the structure that is named."]}, "run_times": ["structure search with the learned potential PET-MAD and D3 (116 atoms): 181 s on 16 vCPUs (AMD EPYC).", "r²SCAN+rVV10 potentials and edges of a bulk crystal in our DFT code (12 atoms): 7 s on 16 vCPUs (AMD EPYC).", "HSE06 band edges of a bulk crystal in our DFT code (12 atoms): 9 s on 16 vCPUs (AMD EPYC).", "r²SCAN+rVV10 relaxation of a slab in our DFT code, 3 runs (32 to 116 atoms): 33 to 236 s each on 16 vCPUs (AMD EPYC, Intel Xeon).", "r²SCAN+rVV10 single point of a slab in our DFT code, 3 runs (32 to 116 atoms): 39 to 256 s each on 16 vCPUs (Intel Xeon)."]}